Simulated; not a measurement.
{"series": "O at the Σ3 (111)[1-10] symmetric tilt boundary of bcc metals", "what_changes": "the host", "about": "These values are gathered from the members' own records, and the series may have further members that aren't given here. A pair of members is compared in the methods that have both. The methods disagree on it if two put it in opposite orders, each by more than any stated margin, and it's otherwise too close to tell if one is within that margin. Signs are counted likewise. A percentage is null where the mean size is within the margin. Agreement between methods doesn't show that they're right.", "quantities": [{"quantity": "segregation energy, in eV: the guest's lowest form at the boundary less its lowest in the bulk, so negative where it's bound", "methods_and_checks": ["r²SCAN relaxations, from a learned potential's search, with the other methods as single points on those structures, scaled to their own lattices. They're at 0 K, with one guest in a small periodic cell. In our tests on 14 cases in metals, twice the area moved the lowest segregation energy by 0.04 eV on average (6% of the mean size, and at most 0.20 eV), and the change in the work of separation by 0.05 eV on average (5% of the mean size, and at most 0.39 eV). Harder searches on other potentials found a form over 0.05 eV lower, in the bulk or at the boundary, in none of 40 random cases, and on the faces in 1 of 40. This sort missed its lab check, of segregation energies in metals. Differences between guests' enthalpies in one metal were off by 0.43 eV, or 139% of their measured size. The median of three of our higher-energy boundaries stood for a polycrystal. Ours is the lowest site's energy at 0 K, while a measurement is made hot, and averages over many sites."], "members": [{"member": "Mo", "r²SCAN": -2.67, "PBEsol": -2.56, "RPBE": -2.37}, {"member": "Ta", "r²SCAN": -0.6, "PBEsol": -0.61, "RPBE": -0.57}, {"member": "W", "note": "Some forms at the boundary were set aside, since their host stayed below the clean cell's energy without the guest. So that cell isn't its own lowest form.", "r²SCAN": -3.36, "PBEsol": -3.15, "RPBE": -2.97}], "agreement": {"margin": 0.05, "all methods": {"on_each_member's_sign": {"agree": 3, "disagree": 0}, "on_each_pair's_order": {"agree": 3, "disagree": 0}}, "PBEsol against r²SCAN": {"on_each_member's_sign": {"agree": 3, "disagree": 0}, "on_each_pair's_order": {"agree": 3, "disagree": 0}, "mean_difference": 0.103, "mean_absolute_difference_as_percent_of_the_mean_size": 5.0, "mean_absolute_difference_in_changes_between_members_as_percent_of_their_mean_size": 8.0}, "RPBE against r²SCAN": {"on_each_member's_sign": {"agree": 3, "disagree": 0}, "on_each_pair's_order": {"agree": 3, "disagree": 0}, "mean_difference": 0.24, "mean_absolute_difference_as_percent_of_the_mean_size": 10.9, "mean_absolute_difference_in_changes_between_members_as_percent_of_their_mean_size": 13.0}}}, {"quantity": "change in the ideal work of separation, in eV for each guest, when the boundary is parted into two free faces, with the guest in its lowest form on or just under either face", "methods_and_checks": ["r²SCAN relaxations, from a learned potential's search, with the other methods as single points on those structures, scaled to their own lattices. They're at 0 K, with one guest in a small periodic cell. In our tests on 14 cases in metals, twice the area moved the lowest segregation energy by 0.04 eV on average (6% of the mean size, and at most 0.20 eV), and the change in the work of separation by 0.05 eV on average (5% of the mean size, and at most 0.39 eV). Harder searches on other potentials found a form over 0.05 eV lower, in the bulk or at the boundary, in none of 40 random cases, and on the faces in 1 of 40. This sort passed its lab check, of the sign of a guest's effect on cohesion in metals. Most of those measurements are loose, and the size of the change is unchecked."], "members": [{"member": "Mo", "r²SCAN": -0.85, "PBEsol": -0.95, "RPBE": -1.09}, {"member": "Ta", "note": "In r²SCAN, on the faces, the cell without the guest is magnetic, which may be an artefact.", "r²SCAN": -0.55, "PBEsol": -0.55, "RPBE": -0.84}, {"member": "W", "note": "Some forms at the boundary were set aside, since their host stayed below the clean cell's energy without the guest. So that cell isn't its own lowest form.", "r²SCAN": -1.09, "PBEsol": -1.05, "RPBE": -1.45}], "agreement": {"margin": 0.05, "all methods": {"on_each_member's_sign": {"agree": 3, "disagree": 0}, "on_each_pair's_order": {"agree": 3, "disagree": 0}}, "PBEsol against r²SCAN": {"on_each_member's_sign": {"agree": 3, "disagree": 0}, "on_each_pair's_order": {"agree": 3, "disagree": 0}, "mean_difference": -0.02, "mean_absolute_difference_as_percent_of_the_mean_size": 5.6, "mean_absolute_difference_in_changes_between_members_as_percent_of_their_mean_size": 25.9}, "RPBE against r²SCAN": {"on_each_member's_sign": {"agree": 3, "disagree": 0}, "on_each_pair's_order": {"agree": 3, "disagree": 0}, "mean_difference": -0.297, "mean_absolute_difference_as_percent_of_the_mean_size": 35.7, "mean_absolute_difference_in_changes_between_members_as_percent_of_their_mean_size": 22.2}}}]}